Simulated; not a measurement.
{"material": "amorphous Si₁₆Ga₁₃Te₅₆.₁Se₁₄.₉", "family": "chalcogenide glasses", "design": {"Ge": 0, "As": 0, "Sb": 0, "Si": 16, "Ga": 13, "chalcogens": {"Te": 79, "Se": 21}}, "nominal_atomic_percent": {"Si": 16, "Ga": 13, "Te": 56.09, "Se": 14.91}, "method": "One small cell of this glass, which a learned potential quenched from the melt. r²SCAN-D3 in the DFT code relaxed the atoms without spin, in a cell whose volume the potential had set, and HSE06 was run on the result. A gap lies between a cell's highest filled and lowest empty levels at Γ. The gap without tail states leaves about four orbitals per hundred atoms out of each band. The formation energy is from the elements' crystals, with no correction. The quench is many orders of magnitude faster than any real melt's, and the glass has no hydrogen or pores, so a deposited film may be denser or lighter. This composition may crystallise or unmix when it is really melted. In tests r²SCAN-D3 lowered the potential's resting cells by 20 to 75 meV/atom, so the potential's structures are approximate.", "check_against_measurements": "None of these values has been checked against measurements.", "atoms_in_the_cell": {"Ga": 10, "Se": 12, "Si": 13, "Te": 45}, "shows_crystalline_order": false, "formation_energy_ev_per_atom": -0.145, "r2scan_gap_ev": 0.357, "r2scan_gap_without_tail_states_ev": 1.199, "hse06_gap_ev": 0.604, "hse06_gap_without_tail_states_ev": 1.633, "relaxation": {"converged": true, "steps": 25, "energy_change_ev": -2.126, "largest_force_left_ev_per_angstrom": 0.024}, "structure_from_the_learned_potential": {"cubic_cell_side_angstrom": 14.087, "positions_angstrom": {"Ga": [[13.893, 5.469, 12.833], [12.656, 0.603, 2.125], [9.355, 9.575, 5.59], [9.614, 2.583, 2.027], [6.249, 0.882, 7.128], [8.711, 11.239, 12.827], [4.93, 0.559, 3.425], [5.345, 6.252, 11.498], [7.594, 7.827, 8.599], [7.15, 3.6, 9.446]], "Se": [[5.731, 8.887, 7.453], [5.268, 2.586, 8.448], [8.137, 7.646, 4.773], [8.83, 1.9, 9.892], [12.76, 4.013, 11.19], [1.698, 4.046, 13.391], [13.243, 11.874, 10.573], [11.584, 2.327, 3.305], [9.739, 13.4, 12.395], [6.788, 12.875, 8.216], [8.443, 11.741, 5.06], [5.037, 12.267, 3.207]], "Si": [[13.957, 6.286, 6.111], [9.682, 1.657, 7.831], [8.707, 12.162, 7.266], [11.578, 12.922, 13.593], [12.536, 11.024, 12.606], [0.03, 4.453, 9.429], [3.063, 7.003, 4.223], [1.232, 12.596, 11.22], [3.047, 5.348, 0.573], [5.99, 7.821, 5.467], [10.149, 5.169, 13.572], [5.933, 12.145, 1.136], [4.586, 11.911, 11.822]], "Te": [[4.516, 0.334, 11.542], [10.592, 9.5, 12.183], [10.103, 5.831, 11.141], [7.929, 10.631, 1.166], [7.577, 0.842, 2.634], [12.248, 5.808, 0.739], [3.8, 6.577, 9.403], [0.98, 4.076, 5.669], [4.747, 5.578, 5.45], [13.45, 6.716, 8.556], [3.826, 0.728, 5.884], [6.735, 10.863, 11.061], [11.159, 12.527, 1.928], [3.239, 12.098, 6.235], [3.973, 11.03, 0.019], [8.206, 6.25, 0.688], [7.72, 7.552, 11.288], [1.44, 8.248, 5.723], [13.716, 2.511, 7.747], [13.38, 12.292, 4.954], [8.116, 5.399, 7.74], [6.508, 0.269, 0.049], [11.775, 9.211, 4.631], [2.081, 0.587, 10.047], [4.662, 8.824, 3.532], [3.206, 1.89, 1.994], [0.289, 7.796, 11.726], [9.94, 2.655, 13.544], [10.813, 13.493, 7.802], [13.153, 0.891, 13.52], [9.5, 9.821, 8.24], [0.744, 12.352, 7.307], [11.788, 6.475, 4.812], [11.17, 3.624, 7.227], [1.268, 13.175, 13.711], [2.806, 10.782, 10.442], [4.964, 3.933, 1.375], [8.216, 1.838, 5.762], [4.057, 7.333, 13.518], [0.121, 9.555, 13.835], [6.17, 3.85, 11.869], [0.793, 14.048, 3.382], [2.522, 4.185, 9.784], [8.612, 4.814, 2.974], [1.506, 6.054, 2.467]]}}, "structure_relaxed_by_dft": {"cubic_cell_side_angstrom": 14.087, "positions_angstrom": {"Ga": [[13.684, 5.381, 13.078], [12.636, 0.607, 2.136], [9.528, 9.654, 5.374], [9.55, 2.646, 2.176], [6.348, 1.113, 7.181], [8.692, 11.028, 12.886], [5.214, 0.358, 3.392], [5.052, 6.58, 11.452], [7.584, 8.047, 8.43], [7.16, 3.749, 9.197]], "Se": [[5.631, 8.975, 7.369], [5.179, 2.712, 8.468], [8.09, 7.895, 4.606], [8.66, 1.89, 9.695], [12.67, 4.008, 11.318], [1.35, 3.756, 13.765], [13.149, 11.737, 10.599], [11.599, 2.339, 3.329], [9.567, 13.25, 12.654], [6.844, 12.962, 7.985], [8.732, 11.869, 4.902], [5.11, 12.082, 3.288]], "Si": [[13.972, 6.435, 6.234], [9.777, 1.757, 7.747], [8.817, 12.25, 7.104], [11.494, 12.71, 13.755], [12.417, 10.848, 12.631], [14.085, 4.694, 9.707], [3.126, 6.959, 4.274], [1.126, 12.421, 11.297], [2.928, 5.032, 0.664], [5.96, 7.919, 5.353], [9.871, 5.087, 13.821], [5.929, 11.93, 1.186], [4.44, 11.68, 11.711]], "Te": [[4.493, 0.07, 11.109], [10.501, 9.319, 12.12], [9.293, 5.598, 11.356], [7.783, 10.286, 1.104], [7.847, 0.565, 2.798], [11.899, 6.024, 0.772], [3.755, 6.557, 9.207], [0.87, 4.118, 5.734], [4.902, 5.578, 5.401], [13.371, 6.865, 8.678], [4.098, 0.875, 5.698], [6.76, 10.998, 10.902], [11.358, 12.415, 2.14], [3.752, 12.426, 6.794], [3.875, 11.061, 14.069], [7.922, 6.074, 0.992], [7.288, 8.137, 11.15], [1.571, 8.246, 5.786], [13.692, 2.863, 7.887], [0.564, 12.122, 4.121], [8.161, 5.59, 7.569], [6.598, 0.123, 0.204], [11.774, 9.169, 4.158], [1.929, 0.405, 10.075], [4.527, 8.861, 3.497], [3.807, 1.224, 1.314], [0.461, 7.605, 12.01], [9.693, 2.577, 13.666], [10.928, 13.61, 7.766], [12.972, 0.706, 13.454], [9.588, 9.911, 8.069], [1.006, 12.609, 6.764], [11.942, 6.491, 4.736], [11.097, 3.941, 7.56], [1.161, 13.101, 13.784], [2.61, 10.506, 10.498], [5.003, 3.748, 1.27], [8.274, 2.037, 5.685], [4.007, 7.109, 13.8], [0.026, 9.498, 13.943], [6.741, 4.446, 11.726], [1.01, 0.604, 3.208], [2.424, 4.405, 10.334], [8.507, 4.722, 3.311], [1.556, 5.852, 2.654]]}}, "run_times": ["a learned potential's quench at 0.5 K/ps in LAMMPS, 4 melts to a run, 4 runs (399 to 401 atoms): 6,727 to 6,851 s each on 4 vCPUs (AMD EPYC).", "a learned potential's quench of 6 small cells in LAMMPS (80 atoms): 259 s on 4 vCPUs (AMD EPYC).", "r²SCAN-D3 relaxation, 6 runs (78 to 83 atoms): 226 to 518 s each on 16 vCPUs (AMD EPYC).", "r²SCAN-D3 single point, 6 runs (78 to 83 atoms): 16 to 31 s each on 16 vCPUs (AMD EPYC, Intel Xeon).", "HSE06 single point, 6 runs (78 to 83 atoms): 39 to 78 s each on 16 vCPUs (AMD EPYC, Intel Xeon)."]}